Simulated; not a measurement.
{"formula": "CsBaVO4", "space_group": "Pnma", "property": "band gap", "method": {"name": "HSE06, without phonons or spin–orbit coupling, but for the values that name the coupling", "program": "dft"}, "values": {"band_gap_eV": 5.65, "gap_type": "direct", "valence_top_at": "Γ", "conduction_bottom_at": "Γ", "least_direct_gap_eV": 5.65, "band_gap_with_spin_orbit_eV": 5.65}, "structure": {"cell": {"a": 8.1, "b": 6.032, "c": 10.539}, "sites": [["Cs", "4c", 0.1468, 0.25, 0.083], ["Ba", "4c", 0.0006, 0.25, 0.6939], ["V", "4c", 0.2208, 0.25, 0.4147], ["O", "4c", 0.0118, 0.25, 0.4263], ["O", "4c", 0.2965, 0.25, 0.5673], ["O", "8d", 0.2175, 0.5139, 0.8362]], "relaxed_in": "r²SCAN", "starting_structure": "a guess, made by putting other elements into another crystal's structure, and relaxing or resizing it with learned potentials"}, "ground_state": {"method": "r²SCAN", "program": "dft", "energy_above_hull_meV_per_atom": 0, "band_gap_eV": 4.42, "magnetic_order": "none"}, "notes_on_the_results": {"notes": ["Spin–orbit coupling doesn't change the gap in r²SCAN on this structure, and so is taken not to change HSE06's."], "on_the_method": {"known_error": "In our tests on 35 oxides of early transition metals to which it gave over 4 eV, HSE06's gap was always wider than the measured one, mostly an edge of absorption, by 1.0 eV on average."}}, "run_times": {"this_property": ["HSE06 single point with band energies (28 atoms, 12 k-points, bands at 6 k-points): 58 s on 16 vCPUs (Intel Xeon).", "r²SCAN+SOC single point with band energies (28 atoms, 24 k-points, with a search for the band edges over many further k-points): 42 s on 16 vCPUs (Intel Xeon).", "Together these used 27 vCPU-minutes.", "Of these, the runs added for a study of the band edges with spin–orbit coupling (methods run: r²SCAN+SOC) used 11 vCPU-minutes.", "A calculation may also rest on runs that weren't added for it."]}}